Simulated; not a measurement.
{"series": "Thermal ALD on NiSi(010) with SiH4 and then H2", "what_changes": "the metal's precursor", "about": "These values are gathered from the members' own records, and the series may have further members that aren't given here. A pair of members is compared in the methods that have both. The methods disagree on it if two put it in opposite orders, each by more than any stated margin, and it's otherwise too close to tell if one is within that margin. Signs are counted likewise. A percentage is null where the mean size is within the margin. Agreement between methods doesn't show that they're right.", "quantities": [{"quantity": "the lowest temperature at which the film grows, limited or not, in K", "methods_and_checks": ["Our own mean-field simulations of thermal ALD on one face of the film, every 25 °C from 50 to 650 °C, with rate constants from plane-wave DFT: rev-vdW-DF2's structures and vibrations, and each functional's single points. Doses are 10 Pa of the precursor for 2 s and 100 Pa of each co-reactant for 10 s. optB88-vdW is close kin to rev-vdW-DF2, and RPBE has no dispersion, which can give a molecule a false barrier to landing. The model has only the film's own surface and buries free carbon only where a quantity says so, so it can miss the decomposition that ends a real window. It assumes that by-products never return, so that an uphill cycle can run, that a dose of Si or B limits itself, and that just one layer of a compound film can react in a cycle, and mixes freely. It also assumes that H and a co-reactant's own species don't crowd the precursor's, though in DFT's layers they do. Many windows rest on that, so a note gives rev-vdW-DF2's value with shared crowding where it differs. Each cycle has its own list of steps, whose choice can change a carbon-bearing precursor's growth hundreds of times, and decide whether there is any. A full layer can jam, since a step's products need their whole size in it, which can give a false lack of growth. Growth can be very sensitive to those sizes: making one residue 7% smaller cut one cycle's a hundredfold, and giving fragments that differ only in H their own sizes, in place of one, moved some onsets by over 200 K, in several functionals alike. Growth counts as the film's where it's near its composition, the precursor doesn't go on depositing with its residues, and no one foreign solid stays favoured, with over one atom a nm² of its foreign elements on the face, through all the doses (in unlimited growth, the precursor's) of the last cycle, or of most of the last ones where they swing. One usually is after some dose, so a real film may be impure. Growth doesn't count as self-limited where a longer dose of the precursor, or of a co-reactant with Al or Zn, was found to raise the deposit steeply, to several layers. All four functionals put every checked deposition from a halide, a carbonyl or RuO4 too far uphill, by about half of its enthalpy's mean size, so a lack of growth, or etching, may be false even where they agree. This model missed our pass mark against published processes (70% of each outcome right, and temperatures within 50 K, better than guessing their median and 75% in order). So did an earlier version, whose cases guided its changes. It ran at its own doses, on flat faces, and is fitted to no case, but wasn't built blind to any. Growth counted, self-limited or not, at any temperature that the paper tried, unless one foreign solid stayed favoured. The figures are rev-vdW-DF2's. Its new cases are too few for a pass. Of 6 processes that grew the metal, it grew it in 3, but all of those are just old cases with one more dose. In 6 that grew an oxide or a nitride, it grew no metal, but nothing else either. For 7 precursors, its temperatures of decomposition were a mean 219 K from the published ones (42% of the absolute temperature; +162 K with its sign), or 120 K (23%; +40 K) if their carbon can become graphite, against 85 K for guessing their median. Many of the published ones are only upper bounds, and one is disputed. On the old cases, which are no test of the changes, it grew the metal in 19 of the 24 that did (RPBE in 4, and rev-vdW-DF2 in 2 if every adsorbate crowds every other), and wrongly in 3 of the 11 that didn't. It was off by 78 K (16%; +58 K) in 18 lowest reported temperatures of growth, against 47 K for guessing, and by 267 K (50%; +255 K) in 8 of decomposition, or 126 K (24%; +37 K) with graphite, against 86 K. Temperatures outside 50 to 650 °C count as those ends, and without graphite 9 of the 15 precursors didn't decompose below 650 °C. Most of the processes that grew the metal burn the ligands of Ru, Rh or Ir, and none confirms the model's growth from a chloride, or of a silicide or an aluminide. The model also missed our pass mark on published processes for Co, Cu, Ni, Pt, W and four nitrides, with no silicide or aluminide among them. They were listed beforehand, but the model was then changed after runs on closely related cycles, and a few weren't calculated. In rev-vdW-DF2 it grew the metal in 13 of 15 that did (7 if every adsorbate crowds every other, and 4 in RPBE), though two of those were only a Cu precursor's own decomposition. The count stayed at 13 until more of nitrogen's steps were added, which made it 14, but that came after these results had been seen, so the gain is no test. It grew the metal in just 2 of 12 more that had been set aside as poorer tests. It grew a conducting nitride in 2 of 10 that did, and only from 450 °C. Of 28 that gave an oxide, another nitride or nothing, it wrongly grew the conductor in 11 (4 with that crowding), and nothing in 14. With O₂ or O₃ as the only co-reactant, all 12 processes of Co, Cu, Ni and W really gave oxides, but it gave the metal in 7. It was off by a mean 122 K (23% of the absolute temperature; +89 K with its sign) in 11 lowest reported temperatures of growth, most of all on the nitrides, against 79 K for guessing their median. In 11 temperatures of decomposition, many only bounds and none on Cu or Ni, it was off by 264 K (51%; +264 K), or 135 K (26%; +84 K) with graphite, against 66 K. Those figures count as 650 °C the 2 that didn't grow below that, and the 7 that didn't decompose (1 with graphite)."], "members": [{"member": "Ni(CH2CHCH2)2", "note": "None up to 923 K in rev-vdW-DF2 and r²SCAN+rVV10. Perhaps lower in optB88-vdW. Any metal from the precursor by itself grows at this compound face's rates, though it would soon cover the face, so such growth may be false. As the precursor lands, a ligand already lets go of much of its hold on the metal, so its binding includes that, and its first barriers aren't those of the whole molecule. Whether a search finds such a form is partly chance, and can make similar precursors' binding differ by over 2 eV. The precursor's carbon has no sink in the model's main runs, so any that stays shuts the face, and limits the growth by assumption. A lack of deposition by the precursor alone, or a window's upper end, is therefore no sign that it's stable. In the other limit, if its carbon can also become graphite with no barrier, which may be too easy, the precursor alone first goes on depositing at 150 °C in rev-vdW-DF2. Only bare C atoms and chains become graphite, so any other fragments can jam the face, and delay that by over 100 K. Growth counts as self-limited at 300 to 325 °C in RPBE, though it's unlimited at a lower temperature. Only thresholds tell the two apart, so it may still rise in step with the dose. Near or below the simulated amounts of Ni*, DFT's layers rebuild the face or react, so their saturation is unsure, and a real face may go on reacting.", "RPBE": 348.0}, {"member": "Ni(CH2CHCH2)Cp", "note": "None up to 923 K in rev-vdW-DF2, r²SCAN+rVV10 and RPBE. Perhaps lower in optB88-vdW. The cycles already deposit from 348 K in RPBE (solid SiC), and only the favouring of that solid keeps this from counting. How much of it would form wasn't calculated. Any metal from the precursor by itself grows at this compound face's rates, though it would soon cover the face, so such growth may be false. As the precursor lands, a ligand already lets go of much of its hold on the metal, so its binding includes that, and its first barriers aren't those of the whole molecule. Whether a search finds such a form is partly chance, and can make similar precursors' binding differ by over 2 eV. The precursor's carbon has no sink in the model's main runs, so any that stays shuts the face, and limits the growth by assumption. A lack of deposition by the precursor alone, or a window's upper end, is therefore no sign that it's stable. In the other limit, if its carbon can also become graphite with no barrier, which may be too easy, the precursor alone first goes on depositing at 175 °C in rev-vdW-DF2. Only bare C atoms and chains become graphite, so any other fragments can jam the face, and delay that by over 100 K. Growth counts as self-limited at 550 to 575 °C in r²SCAN+rVV10; 475 °C in RPBE, though it's unlimited at a lower temperature. Only thresholds tell the two apart, so it may still rise in step with the dose. At 225 °C in optB88-vdW the cycles don't settle, but swing, and their mean is given. Such swings need the model's uniform layer, and may not be real. In rev-vdW-DF2 at 350 to 400 °C a dose converts or removes nearly all of the main solid in the one layer within reach, so with a deeper reach it might go on. Near or below the simulated amounts of Ni*, DFT's layers rebuild the face or react, so their saturation is unsure, and a real face may go on reacting."}, {"member": "Ni(CO)4", "note": "None up to 923 K in rev-vdW-DF2, r²SCAN+rVV10, optB88-vdW and RPBE. How much of it would form wasn't calculated. Any metal from the precursor by itself grows at this compound face's rates, though it would soon cover the face, so such growth may be false. The precursor's carbon has no sink in the model's main runs, so any that stays shuts the face, and limits the growth by assumption. A lack of deposition by the precursor alone, or a window's upper end, is therefore no sign that it's stable. In the other limit, if its carbon can also become graphite with no barrier, which may be too easy, the precursor alone first goes on depositing at 50 °C in rev-vdW-DF2. Only bare C atoms and chains become graphite, so any other fragments can jam the face, and delay that by over 100 K. In rev-vdW-DF2 at 50 to 175 °C a dose converts or removes nearly all of the main solid in the one layer within reach, so with a deeper reach it might go on. Near or below the simulated amounts of Ni* and O*, DFT's layers rebuild the face or react, so their saturation is unsure, and a real face may go on reacting."}, {"member": "Ni(EtCp)2", "note": "None up to 923 K in rev-vdW-DF2, r²SCAN+rVV10, optB88-vdW and RPBE. In rev-vdW-DF2 and optB88-vdW it may lie at a temperature above 673 K whose equations couldn't be integrated. Any metal from the precursor by itself grows at this compound face's rates, though it would soon cover the face, so such growth may be false. The precursor's carbon has no sink in the model's main runs, so any that stays shuts the face, and limits the growth by assumption. A lack of deposition by the precursor alone, or a window's upper end, is therefore no sign that it's stable. In the other limit, if its carbon can also become graphite with no barrier, which may be too easy, the precursor alone first goes on depositing at 400 °C in rev-vdW-DF2. Only bare C atoms and chains become graphite, so any other fragments can jam the face, and delay that by over 100 K. Growth counts as self-limited at 325 to 400 °C in optB88-vdW, though it's unlimited at a lower temperature. Only thresholds tell the two apart, so it may still rise in step with the dose. "}, {"member": "Ni(Me-amd)2", "note": "None up to 923 K in rev-vdW-DF2, r²SCAN+rVV10, optB88-vdW and RPBE. The cycles already deposit from 348 K in rev-vdW-DF2 (solid Si3N4) and 398 K in RPBE (solid Si3N4), and only the favouring of that solid keeps this from counting. How much of it would form wasn't calculated. Any metal from the precursor by itself grows at this compound face's rates, though it would soon cover the face, so such growth may be false. As the precursor lands, a ligand already lets go of much of its hold on the metal, so its binding includes that, and its first barriers aren't those of the whole molecule. Whether a search finds such a form is partly chance, and can make similar precursors' binding differ by over 2 eV. The precursor's carbon has no sink in the model's main runs, so any that stays shuts the face, and limits the growth by assumption. A lack of deposition by the precursor alone, or a window's upper end, is therefore no sign that it's stable. In the other limit, if its carbon can also become graphite with no barrier, which may be too easy, the precursor alone first goes on depositing at 175 °C in rev-vdW-DF2. Only bare C atoms and chains become graphite, so any other fragments can jam the face, and delay that by over 100 K. In rev-vdW-DF2 at 175 to 250 and 350 to 375 °C a dose converts or removes nearly all of the main solid in the one layer within reach, so with a deeper reach it might go on. Near or below the simulated amounts of Ni*, DFT's layers rebuild the face or react, so their saturation is unsure, and a real face may go on reacting."}, {"member": "Ni(PF3)4", "note": "None up to 923 K in rev-vdW-DF2, r²SCAN+rVV10, optB88-vdW and RPBE. "}, {"member": "Ni(acac)2", "note": "None up to 923 K in rev-vdW-DF2, r²SCAN+rVV10, optB88-vdW and RPBE. As the precursor lands, a ligand already lets go of much of its hold on the metal, so its binding includes that, and its first barriers aren't those of the whole molecule. Whether a search finds such a form is partly chance, and can make similar precursors' binding differ by over 2 eV. The precursor's carbon has no sink in the model's main runs, so any that stays shuts the face, and limits the growth by assumption. A lack of deposition by the precursor alone, or a window's upper end, is therefore no sign that it's stable. In the other limit, if its carbon can also become graphite with no barrier, which may be too easy, the precursor alone still stops up to 650 °C in rev-vdW-DF2. Other residues, or fragments that don't reach bare C, can still shut the face, so that is no sign of stability either. Near or below the simulated amounts of O*, DFT's layers rebuild the face or react, so their saturation is unsure, and a real face may go on reacting."}, {"member": "Ni(dmap)2", "note": "None up to 923 K in rev-vdW-DF2, r²SCAN+rVV10 and optB88-vdW. With shared crowding, 773 K. How much of it would form wasn't calculated. Any metal from the precursor by itself grows at this compound face's rates, though it would soon cover the face, so such growth may be false. As the precursor lands, a ligand already lets go of much of its hold on the metal, so its binding includes that, and its first barriers aren't those of the whole molecule. Whether a search finds such a form is partly chance, and can make similar precursors' binding differ by over 2 eV. The precursor's carbon has no sink in the model's main runs, so any that stays shuts the face, and limits the growth by assumption. A lack of deposition by the precursor alone, or a window's upper end, is therefore no sign that it's stable. In the other limit, if its carbon can also become graphite with no barrier, which may be too easy, the precursor alone first goes on depositing at 200 °C in rev-vdW-DF2. Only bare C atoms and chains become graphite, so any other fragments can jam the face, and delay that by over 100 K. In rev-vdW-DF2 at 50 to 400 °C a dose converts or removes nearly all of the main solid in the one layer within reach, so with a deeper reach it might go on. Near or below the simulated amounts of Ni* and O*, DFT's layers rebuild the face or react, so their saturation is unsure, and a real face may go on reacting."}, {"member": "Ni(iPr-amd)2", "note": "None up to 923 K in rev-vdW-DF2, r²SCAN+rVV10, optB88-vdW and RPBE. Any metal from the precursor by itself grows at this compound face's rates, though it would soon cover the face, so such growth may be false. As the precursor lands, a ligand already lets go of much of its hold on the metal, so its binding includes that, and its first barriers aren't those of the whole molecule. Whether a search finds such a form is partly chance, and can make similar precursors' binding differ by over 2 eV. The precursor's carbon has no sink in the model's main runs, so any that stays shuts the face, and limits the growth by assumption. A lack of deposition by the precursor alone, or a window's upper end, is therefore no sign that it's stable. In the other limit, if its carbon can also become graphite with no barrier, which may be too easy, the precursor alone still stops up to 650 °C in rev-vdW-DF2. Other residues, or fragments that don't reach bare C, can still shut the face, so that is no sign of stability either."}, {"member": "Ni(iPr-dad)2", "note": "None up to 923 K in rev-vdW-DF2, r²SCAN+rVV10, optB88-vdW and RPBE. Any metal from the precursor by itself grows at this compound face's rates, though it would soon cover the face, so such growth may be false. The precursor's carbon has no sink in the model's main runs, so any that stays shuts the face, and limits the growth by assumption. A lack of deposition by the precursor alone, or a window's upper end, is therefore no sign that it's stable. In the other limit, if its carbon can also become graphite with no barrier, which may be too easy, the precursor alone first goes on depositing at 625 °C in rev-vdW-DF2. Only bare C atoms and chains become graphite, so any other fragments can jam the face, and delay that by over 100 K. Only thresholds tell the two apart, so it may still rise in step with the dose."}, {"member": "Ni(tmeda)Cl2", "note": "None up to 923 K in rev-vdW-DF2. Perhaps lower in r²SCAN+rVV10 and optB88-vdW. With shared crowding, 348 K. At 75 °C in optB88-vdW; 225 °C in RPBE the deposit's ratio of Si to Ni is over an eighth off 1, so some or all of it is another silicide or the metal, though it counts as NiSi. Any metal from the precursor by itself grows at this compound face's rates, though it would soon cover the face, so such growth may be false. The precursor's carbon has no sink in the model's main runs, so any that stays shuts the face, and limits the growth by assumption. A lack of deposition by the precursor alone, or a window's upper end, is therefore no sign that it's stable. Only bare C atoms and chains become graphite, so any other fragments can jam the face, and delay that by over 100 K. Each functional takes free Ni(tmeda)Cl2 at its own lowest spin, with 0 unpaired electrons in rev-vdW-DF2, but 2 in r²SCAN+rVV10 and 2 in RPBE. On the face they all began from rev-vdW-DF2's spin, so one that favours another may bind it too weakly, by up to several tenths of an eV. In rev-vdW-DF2 at 50 to 400 °C a dose converts or removes nearly all of the main solid in the one layer within reach, so with a deeper reach it might go on. Near or below the simulated amounts of Ni*, DFT's layers rebuild the face or react, so their saturation is unsure, and a real face may go on reacting.", "RPBE": 448.0}, {"member": "NiCl2", "note": "None up to 923 K in rev-vdW-DF2. Perhaps lower in r²SCAN+rVV10 and optB88-vdW. At 75 °C in optB88-vdW; 75 and 125 to 150 °C in RPBE the deposit's ratio of Si to Ni is over an eighth off 1, so some or all of it is another silicide or the metal, though it counts as NiSi. For this halide the functionals may err downhill. rev-vdW-DF2's enthalpy of NiCl2(g) → Ni(s) + Cl2(g) at 25 °C is 0.29 eV, 63% under CCSD(T)'s 0.78 (which uses the metal's measured sublimation), and optB88-vdW's is near it. So their growth, above all by the precursor alone, may be false or begin too cold. Any metal from the precursor by itself grows at this compound face's rates, though it would soon cover the face, so such growth may be false. In rev-vdW-DF2 NiCl2's dose is over 10,000 times its vapour pressure at 50 to 275 °C, so it would probably just condense there. The model doesn't let it, so any growth there may be false. In rev-vdW-DF2 at 50 to 400 °C a dose converts or removes nearly all of the main solid in the one layer within reach, so with a deeper reach it might go on. Near or below the simulated amounts of Ni*, DFT's layers rebuild the face or react, so their saturation is unsure, and a real face may go on reacting.", "RPBE": 348.0}, {"member": "NiCp(NO)", "note": "None up to 923 K in rev-vdW-DF2, r²SCAN+rVV10, optB88-vdW and RPBE. Any metal from the precursor by itself grows at this compound face's rates, though it would soon cover the face, so such growth may be false. The precursor's carbon has no sink in the model's main runs, so any that stays shuts the face, and limits the growth by assumption. A lack of deposition by the precursor alone, or a window's upper end, is therefore no sign that it's stable. In the other limit, if its carbon can also become graphite with no barrier, which may be too easy, the precursor alone still stops up to 650 °C in rev-vdW-DF2. Other residues, or fragments that don't reach bare C, can still shut the face, so that is no sign of stability either. Near or below the simulated amounts of O*, DFT's layers rebuild the face or react, so their saturation is unsure, and a real face may go on reacting."}, {"member": "NiCp2", "note": "None up to 923 K in rev-vdW-DF2, r²SCAN+rVV10, optB88-vdW and RPBE. Any metal from the precursor by itself grows at this compound face's rates, though it would soon cover the face, so such growth may be false. The precursor's carbon has no sink in the model's main runs, so any that stays shuts the face, and limits the growth by assumption. A lack of deposition by the precursor alone, or a window's upper end, is therefore no sign that it's stable. In the other limit, if its carbon can also become graphite with no barrier, which may be too easy, the precursor alone first goes on depositing at 375 °C in rev-vdW-DF2. Only bare C atoms and chains become graphite, so any other fragments can jam the face, and delay that by over 100 K. Growth counts as self-limited at 600 to 650 °C in rev-vdW-DF2; 600 to 650 °C in optB88-vdW, but may not be saturated, since at up to 100 K less the deposit rises steeply with a longer dose. "}]}, {"quantity": "the lowest temperature at which the precursor by itself goes on depositing its metal, or a carbide, nitride, oxide or phosphide of it, in K", "methods_and_checks": ["Our own mean-field simulations of thermal ALD on one face of the film, every 25 °C from 50 to 650 °C, with rate constants from plane-wave DFT: rev-vdW-DF2's structures and vibrations, and each functional's single points. Doses are 10 Pa of the precursor for 2 s and 100 Pa of each co-reactant for 10 s. optB88-vdW is close kin to rev-vdW-DF2, and RPBE has no dispersion, which can give a molecule a false barrier to landing. The model has only the film's own surface and buries free carbon only where a quantity says so, so it can miss the decomposition that ends a real window. It assumes that by-products never return, so that an uphill cycle can run, that a dose of Si or B limits itself, and that just one layer of a compound film can react in a cycle, and mixes freely. It also assumes that H and a co-reactant's own species don't crowd the precursor's, though in DFT's layers they do. Many windows rest on that, so a note gives rev-vdW-DF2's value with shared crowding where it differs. Each cycle has its own list of steps, whose choice can change a carbon-bearing precursor's growth hundreds of times, and decide whether there is any. A full layer can jam, since a step's products need their whole size in it, which can give a false lack of growth. Growth can be very sensitive to those sizes: making one residue 7% smaller cut one cycle's a hundredfold, and giving fragments that differ only in H their own sizes, in place of one, moved some onsets by over 200 K, in several functionals alike. Growth counts as the film's where it's near its composition, the precursor doesn't go on depositing with its residues, and no one foreign solid stays favoured, with over one atom a nm² of its foreign elements on the face, through all the doses (in unlimited growth, the precursor's) of the last cycle, or of most of the last ones where they swing. One usually is after some dose, so a real film may be impure. Growth doesn't count as self-limited where a longer dose of the precursor, or of a co-reactant with Al or Zn, was found to raise the deposit steeply, to several layers. All four functionals put every checked deposition from a halide, a carbonyl or RuO4 too far uphill, by about half of its enthalpy's mean size, so a lack of growth, or etching, may be false even where they agree. This model missed our pass mark against published processes (70% of each outcome right, and temperatures within 50 K, better than guessing their median and 75% in order). So did an earlier version, whose cases guided its changes. It ran at its own doses, on flat faces, and is fitted to no case, but wasn't built blind to any. Growth counted, self-limited or not, at any temperature that the paper tried, unless one foreign solid stayed favoured. The figures are rev-vdW-DF2's. Its new cases are too few for a pass. Of 6 processes that grew the metal, it grew it in 3, but all of those are just old cases with one more dose. In 6 that grew an oxide or a nitride, it grew no metal, but nothing else either. For 7 precursors, its temperatures of decomposition were a mean 219 K from the published ones (42% of the absolute temperature; +162 K with its sign), or 120 K (23%; +40 K) if their carbon can become graphite, against 85 K for guessing their median. Many of the published ones are only upper bounds, and one is disputed. On the old cases, which are no test of the changes, it grew the metal in 19 of the 24 that did (RPBE in 4, and rev-vdW-DF2 in 2 if every adsorbate crowds every other), and wrongly in 3 of the 11 that didn't. It was off by 78 K (16%; +58 K) in 18 lowest reported temperatures of growth, against 47 K for guessing, and by 267 K (50%; +255 K) in 8 of decomposition, or 126 K (24%; +37 K) with graphite, against 86 K. Temperatures outside 50 to 650 °C count as those ends, and without graphite 9 of the 15 precursors didn't decompose below 650 °C. Most of the processes that grew the metal burn the ligands of Ru, Rh or Ir, and none confirms the model's growth from a chloride, or of a silicide or an aluminide. The model also missed our pass mark on published processes for Co, Cu, Ni, Pt, W and four nitrides, with no silicide or aluminide among them. They were listed beforehand, but the model was then changed after runs on closely related cycles, and a few weren't calculated. In rev-vdW-DF2 it grew the metal in 13 of 15 that did (7 if every adsorbate crowds every other, and 4 in RPBE), though two of those were only a Cu precursor's own decomposition. The count stayed at 13 until more of nitrogen's steps were added, which made it 14, but that came after these results had been seen, so the gain is no test. It grew the metal in just 2 of 12 more that had been set aside as poorer tests. It grew a conducting nitride in 2 of 10 that did, and only from 450 °C. Of 28 that gave an oxide, another nitride or nothing, it wrongly grew the conductor in 11 (4 with that crowding), and nothing in 14. With O₂ or O₃ as the only co-reactant, all 12 processes of Co, Cu, Ni and W really gave oxides, but it gave the metal in 7. It was off by a mean 122 K (23% of the absolute temperature; +89 K with its sign) in 11 lowest reported temperatures of growth, most of all on the nitrides, against 79 K for guessing their median. In 11 temperatures of decomposition, many only bounds and none on Cu or Ni, it was off by 264 K (51%; +264 K), or 135 K (26%; +84 K) with graphite, against 66 K. Those figures count as 650 °C the 2 that didn't grow below that, and the 7 that didn't decompose (1 with graphite)."], "members": [{"member": "Ni(CH2CHCH2)2", "note": "Any metal from the precursor by itself grows at this compound face's rates, though it would soon cover the face, so such growth may be false. As the precursor lands, a ligand already lets go of much of its hold on the metal, so its binding includes that, and its first barriers aren't those of the whole molecule. Whether a search finds such a form is partly chance, and can make similar precursors' binding differ by over 2 eV. The precursor's carbon has no sink in the model's main runs, so any that stays shuts the face, and limits the growth by assumption. A lack of deposition by the precursor alone, or a window's upper end, is therefore no sign that it's stable. In the other limit, if its carbon can also become graphite with no barrier, which may be too easy, the precursor alone first goes on depositing at 150 °C in rev-vdW-DF2. Only bare C atoms and chains become graphite, so any other fragments can jam the face, and delay that by over 100 K. Near or below the simulated amounts of Ni*, DFT's layers rebuild the face or react, so their saturation is unsure, and a real face may go on reacting.", "rev-vdW-DF2": 448.0, "r²SCAN+rVV10": 498.0}, {"member": "Ni(CH2CHCH2)Cp", "note": "With shared crowding, 598 K. Any metal from the precursor by itself grows at this compound face's rates, though it would soon cover the face, so such growth may be false. As the precursor lands, a ligand already lets go of much of its hold on the metal, so its binding includes that, and its first barriers aren't those of the whole molecule. Whether a search finds such a form is partly chance, and can make similar precursors' binding differ by over 2 eV. The precursor's carbon has no sink in the model's main runs, so any that stays shuts the face, and limits the growth by assumption. A lack of deposition by the precursor alone, or a window's upper end, is therefore no sign that it's stable. In the other limit, if its carbon can also become graphite with no barrier, which may be too easy, the precursor alone first goes on depositing at 175 °C in rev-vdW-DF2. Only bare C atoms and chains become graphite, so any other fragments can jam the face, and delay that by over 100 K. Near or below the simulated amounts of Ni*, DFT's layers rebuild the face or react, so their saturation is unsure, and a real face may go on reacting.", "rev-vdW-DF2": 798.0, "r²SCAN+rVV10": 873.0, "optB88-vdW": 773.0, "RPBE": 548.0}, {"member": "Ni(CO)4", "note": "Perhaps lower in rev-vdW-DF2 and optB88-vdW. Any metal from the precursor by itself grows at this compound face's rates, though it would soon cover the face, so such growth may be false. The precursor's carbon has no sink in the model's main runs, so any that stays shuts the face, and limits the growth by assumption. A lack of deposition by the precursor alone, or a window's upper end, is therefore no sign that it's stable. In the other limit, if its carbon can also become graphite with no barrier, which may be too easy, the precursor alone first goes on depositing at 50 °C in rev-vdW-DF2. Only bare C atoms and chains become graphite, so any other fragments can jam the face, and delay that by over 100 K. Near or below the simulated amounts of Ni* and O*, DFT's layers rebuild the face or react, so their saturation is unsure, and a real face may go on reacting.", "r²SCAN+rVV10": 348.0, "RPBE": 598.0}, {"member": "Ni(EtCp)2", "note": "No temperature can be given in r²SCAN+rVV10 and RPBE. With shared crowding, 448 K. Any metal from the precursor by itself grows at this compound face's rates, though it would soon cover the face, so such growth may be false. The precursor's carbon has no sink in the model's main runs, so any that stays shuts the face, and limits the growth by assumption. A lack of deposition by the precursor alone, or a window's upper end, is therefore no sign that it's stable. In the other limit, if its carbon can also become graphite with no barrier, which may be too easy, the precursor alone first goes on depositing at 400 °C in rev-vdW-DF2. Only bare C atoms and chains become graphite, so any other fragments can jam the face, and delay that by over 100 K.", "rev-vdW-DF2": 723.0}, {"member": "Ni(Me-amd)2", "note": "Any metal from the precursor by itself grows at this compound face's rates, though it would soon cover the face, so such growth may be false. As the precursor lands, a ligand already lets go of much of its hold on the metal, so its binding includes that, and its first barriers aren't those of the whole molecule. Whether a search finds such a form is partly chance, and can make similar precursors' binding differ by over 2 eV. The precursor's carbon has no sink in the model's main runs, so any that stays shuts the face, and limits the growth by assumption. A lack of deposition by the precursor alone, or a window's upper end, is therefore no sign that it's stable. In the other limit, if its carbon can also become graphite with no barrier, which may be too easy, the precursor alone first goes on depositing at 175 °C in rev-vdW-DF2. Only bare C atoms and chains become graphite, so any other fragments can jam the face, and delay that by over 100 K. Near or below the simulated amounts of Ni*, DFT's layers rebuild the face or react, so their saturation is unsure, and a real face may go on reacting.", "rev-vdW-DF2": 448.0, "optB88-vdW": 448.0, "RPBE": 423.0}, {"member": "Ni(PF3)4", "note": "None up to 923 K in rev-vdW-DF2, r²SCAN+rVV10, optB88-vdW and RPBE. "}, {"member": "Ni(acac)2", "note": "No temperature can be given in rev-vdW-DF2, r²SCAN+rVV10, optB88-vdW and RPBE. As the precursor lands, a ligand already lets go of much of its hold on the metal, so its binding includes that, and its first barriers aren't those of the whole molecule. Whether a search finds such a form is partly chance, and can make similar precursors' binding differ by over 2 eV. The precursor's carbon has no sink in the model's main runs, so any that stays shuts the face, and limits the growth by assumption. A lack of deposition by the precursor alone, or a window's upper end, is therefore no sign that it's stable. In the other limit, if its carbon can also become graphite with no barrier, which may be too easy, the precursor alone still stops up to 650 °C in rev-vdW-DF2. Other residues, or fragments that don't reach bare C, can still shut the face, so that is no sign of stability either. Near or below the simulated amounts of O*, DFT's layers rebuild the face or react, so their saturation is unsure, and a real face may go on reacting."}, {"member": "Ni(dmap)2", "note": "Any metal from the precursor by itself grows at this compound face's rates, though it would soon cover the face, so such growth may be false. As the precursor lands, a ligand already lets go of much of its hold on the metal, so its binding includes that, and its first barriers aren't those of the whole molecule. Whether a search finds such a form is partly chance, and can make similar precursors' binding differ by over 2 eV. The precursor's carbon has no sink in the model's main runs, so any that stays shuts the face, and limits the growth by assumption. A lack of deposition by the precursor alone, or a window's upper end, is therefore no sign that it's stable. In the other limit, if its carbon can also become graphite with no barrier, which may be too easy, the precursor alone first goes on depositing at 200 °C in rev-vdW-DF2. Only bare C atoms and chains become graphite, so any other fragments can jam the face, and delay that by over 100 K. Near or below the simulated amounts of Ni* and O*, DFT's layers rebuild the face or react, so their saturation is unsure, and a real face may go on reacting.", "r²SCAN+rVV10": 498.0, "RPBE": 498.0}, {"member": "Ni(iPr-amd)2", "note": "No temperature can be given in optB88-vdW and RPBE. With shared crowding, 623 K. Any metal from the precursor by itself grows at this compound face's rates, though it would soon cover the face, so such growth may be false. As the precursor lands, a ligand already lets go of much of its hold on the metal, so its binding includes that, and its first barriers aren't those of the whole molecule. Whether a search finds such a form is partly chance, and can make similar precursors' binding differ by over 2 eV. The precursor's carbon has no sink in the model's main runs, so any that stays shuts the face, and limits the growth by assumption. A lack of deposition by the precursor alone, or a window's upper end, is therefore no sign that it's stable. In the other limit, if its carbon can also become graphite with no barrier, which may be too easy, the precursor alone still stops up to 650 °C in rev-vdW-DF2. Other residues, or fragments that don't reach bare C, can still shut the face, so that is no sign of stability either.", "rev-vdW-DF2": 873.0, "r²SCAN+rVV10": 923.0}, {"member": "Ni(iPr-dad)2", "note": "With shared crowding, none. Any metal from the precursor by itself grows at this compound face's rates, though it would soon cover the face, so such growth may be false. The precursor's carbon has no sink in the model's main runs, so any that stays shuts the face, and limits the growth by assumption. A lack of deposition by the precursor alone, or a window's upper end, is therefore no sign that it's stable. In the other limit, if its carbon can also become graphite with no barrier, which may be too easy, the precursor alone first goes on depositing at 625 °C in rev-vdW-DF2. Only bare C atoms and chains become graphite, so any other fragments can jam the face, and delay that by over 100 K.", "r²SCAN+rVV10": 823.0, "optB88-vdW": 873.0}, {"member": "Ni(tmeda)Cl2", "note": "Any metal from the precursor by itself grows at this compound face's rates, though it would soon cover the face, so such growth may be false. The precursor's carbon has no sink in the model's main runs, so any that stays shuts the face, and limits the growth by assumption. A lack of deposition by the precursor alone, or a window's upper end, is therefore no sign that it's stable. Only bare C atoms and chains become graphite, so any other fragments can jam the face, and delay that by over 100 K. Each functional takes free Ni(tmeda)Cl2 at its own lowest spin, with 0 unpaired electrons in rev-vdW-DF2, but 2 in r²SCAN+rVV10 and 2 in RPBE. On the face they all began from rev-vdW-DF2's spin, so one that favours another may bind it too weakly, by up to several tenths of an eV. Near or below the simulated amounts of Ni*, DFT's layers rebuild the face or react, so their saturation is unsure, and a real face may go on reacting."}, {"member": "NiCl2", "note": "For this halide the functionals may err downhill. rev-vdW-DF2's enthalpy of NiCl2(g) → Ni(s) + Cl2(g) at 25 °C is 0.29 eV, 63% under CCSD(T)'s 0.78 (which uses the metal's measured sublimation), and optB88-vdW's is near it. So their growth, above all by the precursor alone, may be false or begin too cold. Any metal from the precursor by itself grows at this compound face's rates, though it would soon cover the face, so such growth may be false. In rev-vdW-DF2 NiCl2's dose is over 10,000 times its vapour pressure at 50 to 275 °C, so it would probably just condense there. The model doesn't let it, so any growth there may be false. Near or below the simulated amounts of Ni*, DFT's layers rebuild the face or react, so their saturation is unsure, and a real face may go on reacting.", "rev-vdW-DF2": 448.0, "r²SCAN+rVV10": 923.0, "optB88-vdW": 498.0, "RPBE": 898.0}, {"member": "NiCp(NO)", "note": "Any metal from the precursor by itself grows at this compound face's rates, though it would soon cover the face, so such growth may be false. The precursor's carbon has no sink in the model's main runs, so any that stays shuts the face, and limits the growth by assumption. A lack of deposition by the precursor alone, or a window's upper end, is therefore no sign that it's stable. In the other limit, if its carbon can also become graphite with no barrier, which may be too easy, the precursor alone still stops up to 650 °C in rev-vdW-DF2. Other residues, or fragments that don't reach bare C, can still shut the face, so that is no sign of stability either. Near or below the simulated amounts of O*, DFT's layers rebuild the face or react, so their saturation is unsure, and a real face may go on reacting.", "rev-vdW-DF2": 823.0, "r²SCAN+rVV10": 873.0, "optB88-vdW": 823.0, "RPBE": 823.0}, {"member": "NiCp2", "note": "No temperature can be given in r²SCAN+rVV10 and RPBE. Any metal from the precursor by itself grows at this compound face's rates, though it would soon cover the face, so such growth may be false. The precursor's carbon has no sink in the model's main runs, so any that stays shuts the face, and limits the growth by assumption. A lack of deposition by the precursor alone, or a window's upper end, is therefore no sign that it's stable. In the other limit, if its carbon can also become graphite with no barrier, which may be too easy, the precursor alone first goes on depositing at 375 °C in rev-vdW-DF2. Only bare C atoms and chains become graphite, so any other fragments can jam the face, and delay that by over 100 K.", "rev-vdW-DF2": 723.0, "optB88-vdW": 723.0}]}, {"quantity": "the lowest temperature at which one dose of the precursor by itself leaves a C atom a nm² in broken ligands, in K", "methods_and_checks": ["Our own mean-field simulations of thermal ALD on one face of the film, every 25 °C from 50 to 650 °C, with rate constants from plane-wave DFT: rev-vdW-DF2's structures and vibrations, and each functional's single points. Doses are 10 Pa of the precursor for 2 s and 100 Pa of each co-reactant for 10 s. optB88-vdW is close kin to rev-vdW-DF2, and RPBE has no dispersion, which can give a molecule a false barrier to landing. The model has only the film's own surface and buries free carbon only where a quantity says so, so it can miss the decomposition that ends a real window. It assumes that by-products never return, so that an uphill cycle can run, that a dose of Si or B limits itself, and that just one layer of a compound film can react in a cycle, and mixes freely. It also assumes that H and a co-reactant's own species don't crowd the precursor's, though in DFT's layers they do. Many windows rest on that, so a note gives rev-vdW-DF2's value with shared crowding where it differs. Each cycle has its own list of steps, whose choice can change a carbon-bearing precursor's growth hundreds of times, and decide whether there is any. A full layer can jam, since a step's products need their whole size in it, which can give a false lack of growth. Growth can be very sensitive to those sizes: making one residue 7% smaller cut one cycle's a hundredfold, and giving fragments that differ only in H their own sizes, in place of one, moved some onsets by over 200 K, in several functionals alike. Growth counts as the film's where it's near its composition, the precursor doesn't go on depositing with its residues, and no one foreign solid stays favoured, with over one atom a nm² of its foreign elements on the face, through all the doses (in unlimited growth, the precursor's) of the last cycle, or of most of the last ones where they swing. One usually is after some dose, so a real film may be impure. Growth doesn't count as self-limited where a longer dose of the precursor, or of a co-reactant with Al or Zn, was found to raise the deposit steeply, to several layers. All four functionals put every checked deposition from a halide, a carbonyl or RuO4 too far uphill, by about half of its enthalpy's mean size, so a lack of growth, or etching, may be false even where they agree. This model missed our pass mark against published processes (70% of each outcome right, and temperatures within 50 K, better than guessing their median and 75% in order). So did an earlier version, whose cases guided its changes. It ran at its own doses, on flat faces, and is fitted to no case, but wasn't built blind to any. Growth counted, self-limited or not, at any temperature that the paper tried, unless one foreign solid stayed favoured. The figures are rev-vdW-DF2's. Its new cases are too few for a pass. Of 6 processes that grew the metal, it grew it in 3, but all of those are just old cases with one more dose. In 6 that grew an oxide or a nitride, it grew no metal, but nothing else either. For 7 precursors, its temperatures of decomposition were a mean 219 K from the published ones (42% of the absolute temperature; +162 K with its sign), or 120 K (23%; +40 K) if their carbon can become graphite, against 85 K for guessing their median. Many of the published ones are only upper bounds, and one is disputed. On the old cases, which are no test of the changes, it grew the metal in 19 of the 24 that did (RPBE in 4, and rev-vdW-DF2 in 2 if every adsorbate crowds every other), and wrongly in 3 of the 11 that didn't. It was off by 78 K (16%; +58 K) in 18 lowest reported temperatures of growth, against 47 K for guessing, and by 267 K (50%; +255 K) in 8 of decomposition, or 126 K (24%; +37 K) with graphite, against 86 K. Temperatures outside 50 to 650 °C count as those ends, and without graphite 9 of the 15 precursors didn't decompose below 650 °C. Most of the processes that grew the metal burn the ligands of Ru, Rh or Ir, and none confirms the model's growth from a chloride, or of a silicide or an aluminide. The model also missed our pass mark on published processes for Co, Cu, Ni, Pt, W and four nitrides, with no silicide or aluminide among them. They were listed beforehand, but the model was then changed after runs on closely related cycles, and a few weren't calculated. In rev-vdW-DF2 it grew the metal in 13 of 15 that did (7 if every adsorbate crowds every other, and 4 in RPBE), though two of those were only a Cu precursor's own decomposition. The count stayed at 13 until more of nitrogen's steps were added, which made it 14, but that came after these results had been seen, so the gain is no test. It grew the metal in just 2 of 12 more that had been set aside as poorer tests. It grew a conducting nitride in 2 of 10 that did, and only from 450 °C. Of 28 that gave an oxide, another nitride or nothing, it wrongly grew the conductor in 11 (4 with that crowding), and nothing in 14. With O₂ or O₃ as the only co-reactant, all 12 processes of Co, Cu, Ni and W really gave oxides, but it gave the metal in 7. It was off by a mean 122 K (23% of the absolute temperature; +89 K with its sign) in 11 lowest reported temperatures of growth, most of all on the nitrides, against 79 K for guessing their median. In 11 temperatures of decomposition, many only bounds and none on Cu or Ni, it was off by 264 K (51%; +264 K), or 135 K (26%; +84 K) with graphite, against 66 K. Those figures count as 650 °C the 2 that didn't grow below that, and the 7 that didn't decompose (1 with graphite)."], "members": [{"member": "Ni(CH2CHCH2)2", "note": "Perhaps lower in rev-vdW-DF2, r²SCAN+rVV10, optB88-vdW and RPBE. With shared crowding, 373 K. Any metal from the precursor by itself grows at this compound face's rates, though it would soon cover the face, so such growth may be false. As the precursor lands, a ligand already lets go of much of its hold on the metal, so its binding includes that, and its first barriers aren't those of the whole molecule. Whether a search finds such a form is partly chance, and can make similar precursors' binding differ by over 2 eV. The precursor's carbon has no sink in the model's main runs, so any that stays shuts the face, and limits the growth by assumption. A lack of deposition by the precursor alone, or a window's upper end, is therefore no sign that it's stable. In the other limit, if its carbon can also become graphite with no barrier, which may be too easy, the precursor alone first goes on depositing at 150 °C in rev-vdW-DF2. Only bare C atoms and chains become graphite, so any other fragments can jam the face, and delay that by over 100 K. Near or below the simulated amounts of Ni*, DFT's layers rebuild the face or react, so their saturation is unsure, and a real face may go on reacting."}, {"member": "Ni(CH2CHCH2)Cp", "note": "Perhaps lower in rev-vdW-DF2, r²SCAN+rVV10, optB88-vdW and RPBE. With shared crowding, 348 K. Any metal from the precursor by itself grows at this compound face's rates, though it would soon cover the face, so such growth may be false. As the precursor lands, a ligand already lets go of much of its hold on the metal, so its binding includes that, and its first barriers aren't those of the whole molecule. Whether a search finds such a form is partly chance, and can make similar precursors' binding differ by over 2 eV. The precursor's carbon has no sink in the model's main runs, so any that stays shuts the face, and limits the growth by assumption. A lack of deposition by the precursor alone, or a window's upper end, is therefore no sign that it's stable. In the other limit, if its carbon can also become graphite with no barrier, which may be too easy, the precursor alone first goes on depositing at 175 °C in rev-vdW-DF2. Only bare C atoms and chains become graphite, so any other fragments can jam the face, and delay that by over 100 K. Near or below the simulated amounts of Ni*, DFT's layers rebuild the face or react, so their saturation is unsure, and a real face may go on reacting."}, {"member": "Ni(CO)4", "note": "None up to 923 K in RPBE. With shared crowding, none. Any metal from the precursor by itself grows at this compound face's rates, though it would soon cover the face, so such growth may be false. The precursor's carbon has no sink in the model's main runs, so any that stays shuts the face, and limits the growth by assumption. A lack of deposition by the precursor alone, or a window's upper end, is therefore no sign that it's stable. In the other limit, if its carbon can also become graphite with no barrier, which may be too easy, the precursor alone first goes on depositing at 50 °C in rev-vdW-DF2. Only bare C atoms and chains become graphite, so any other fragments can jam the face, and delay that by over 100 K. Near or below the simulated amounts of Ni* and O*, DFT's layers rebuild the face or react, so their saturation is unsure, and a real face may go on reacting.", "r²SCAN+rVV10": 848.0, "optB88-vdW": 823.0}, {"member": "Ni(EtCp)2", "note": "None up to 923 K in RPBE. Perhaps lower in rev-vdW-DF2, r²SCAN+rVV10 and optB88-vdW. Any metal from the precursor by itself grows at this compound face's rates, though it would soon cover the face, so such growth may be false. The precursor's carbon has no sink in the model's main runs, so any that stays shuts the face, and limits the growth by assumption. A lack of deposition by the precursor alone, or a window's upper end, is therefore no sign that it's stable. In the other limit, if its carbon can also become graphite with no barrier, which may be too easy, the precursor alone first goes on depositing at 400 °C in rev-vdW-DF2. Only bare C atoms and chains become graphite, so any other fragments can jam the face, and delay that by over 100 K."}, {"member": "Ni(Me-amd)2", "note": "Perhaps lower in rev-vdW-DF2, r²SCAN+rVV10, optB88-vdW and RPBE. With shared crowding, 348 K. Any metal from the precursor by itself grows at this compound face's rates, though it would soon cover the face, so such growth may be false. As the precursor lands, a ligand already lets go of much of its hold on the metal, so its binding includes that, and its first barriers aren't those of the whole molecule. Whether a search finds such a form is partly chance, and can make similar precursors' binding differ by over 2 eV. The precursor's carbon has no sink in the model's main runs, so any that stays shuts the face, and limits the growth by assumption. A lack of deposition by the precursor alone, or a window's upper end, is therefore no sign that it's stable. In the other limit, if its carbon can also become graphite with no barrier, which may be too easy, the precursor alone first goes on depositing at 175 °C in rev-vdW-DF2. Only bare C atoms and chains become graphite, so any other fragments can jam the face, and delay that by over 100 K. Near or below the simulated amounts of Ni*, DFT's layers rebuild the face or react, so their saturation is unsure, and a real face may go on reacting."}, {"member": "Ni(acac)2", "note": "Perhaps lower in rev-vdW-DF2, r²SCAN+rVV10, optB88-vdW and RPBE. With shared crowding, 398 K. As the precursor lands, a ligand already lets go of much of its hold on the metal, so its binding includes that, and its first barriers aren't those of the whole molecule. Whether a search finds such a form is partly chance, and can make similar precursors' binding differ by over 2 eV. The precursor's carbon has no sink in the model's main runs, so any that stays shuts the face, and limits the growth by assumption. A lack of deposition by the precursor alone, or a window's upper end, is therefore no sign that it's stable. In the other limit, if its carbon can also become graphite with no barrier, which may be too easy, the precursor alone still stops up to 650 °C in rev-vdW-DF2. Other residues, or fragments that don't reach bare C, can still shut the face, so that is no sign of stability either. Near or below the simulated amounts of O*, DFT's layers rebuild the face or react, so their saturation is unsure, and a real face may go on reacting."}, {"member": "Ni(dmap)2", "note": "Perhaps lower in rev-vdW-DF2, r²SCAN+rVV10, optB88-vdW and RPBE. With shared crowding, 398 K. Any metal from the precursor by itself grows at this compound face's rates, though it would soon cover the face, so such growth may be false. As the precursor lands, a ligand already lets go of much of its hold on the metal, so its binding includes that, and its first barriers aren't those of the whole molecule. Whether a search finds such a form is partly chance, and can make similar precursors' binding differ by over 2 eV. The precursor's carbon has no sink in the model's main runs, so any that stays shuts the face, and limits the growth by assumption. A lack of deposition by the precursor alone, or a window's upper end, is therefore no sign that it's stable. In the other limit, if its carbon can also become graphite with no barrier, which may be too easy, the precursor alone first goes on depositing at 200 °C in rev-vdW-DF2. Only bare C atoms and chains become graphite, so any other fragments can jam the face, and delay that by over 100 K. Near or below the simulated amounts of Ni* and O*, DFT's layers rebuild the face or react, so their saturation is unsure, and a real face may go on reacting."}, {"member": "Ni(iPr-amd)2", "note": "Perhaps lower in rev-vdW-DF2, r²SCAN+rVV10, optB88-vdW and RPBE. Any metal from the precursor by itself grows at this compound face's rates, though it would soon cover the face, so such growth may be false. As the precursor lands, a ligand already lets go of much of its hold on the metal, so its binding includes that, and its first barriers aren't those of the whole molecule. Whether a search finds such a form is partly chance, and can make similar precursors' binding differ by over 2 eV. The precursor's carbon has no sink in the model's main runs, so any that stays shuts the face, and limits the growth by assumption. A lack of deposition by the precursor alone, or a window's upper end, is therefore no sign that it's stable. In the other limit, if its carbon can also become graphite with no barrier, which may be too easy, the precursor alone still stops up to 650 °C in rev-vdW-DF2. Other residues, or fragments that don't reach bare C, can still shut the face, so that is no sign of stability either."}, {"member": "Ni(iPr-dad)2", "note": "Perhaps lower in rev-vdW-DF2, r²SCAN+rVV10, optB88-vdW and RPBE. Any metal from the precursor by itself grows at this compound face's rates, though it would soon cover the face, so such growth may be false. The precursor's carbon has no sink in the model's main runs, so any that stays shuts the face, and limits the growth by assumption. A lack of deposition by the precursor alone, or a window's upper end, is therefore no sign that it's stable. In the other limit, if its carbon can also become graphite with no barrier, which may be too easy, the precursor alone first goes on depositing at 625 °C in rev-vdW-DF2. Only bare C atoms and chains become graphite, so any other fragments can jam the face, and delay that by over 100 K."}, {"member": "Ni(tmeda)Cl2", "note": "None up to 923 K in rev-vdW-DF2 and RPBE. Any metal from the precursor by itself grows at this compound face's rates, though it would soon cover the face, so such growth may be false. The precursor's carbon has no sink in the model's main runs, so any that stays shuts the face, and limits the growth by assumption. A lack of deposition by the precursor alone, or a window's upper end, is therefore no sign that it's stable. Only bare C atoms and chains become graphite, so any other fragments can jam the face, and delay that by over 100 K. Each functional takes free Ni(tmeda)Cl2 at its own lowest spin, with 0 unpaired electrons in rev-vdW-DF2, but 2 in r²SCAN+rVV10 and 2 in RPBE. On the face they all began from rev-vdW-DF2's spin, so one that favours another may bind it too weakly, by up to several tenths of an eV. Near or below the simulated amounts of Ni*, DFT's layers rebuild the face or react, so their saturation is unsure, and a real face may go on reacting.", "optB88-vdW": 723.0}, {"member": "NiCp(NO)", "note": "Perhaps lower in rev-vdW-DF2, r²SCAN+rVV10, optB88-vdW and RPBE. With shared crowding, 498 K. Any metal from the precursor by itself grows at this compound face's rates, though it would soon cover the face, so such growth may be false. The precursor's carbon has no sink in the model's main runs, so any that stays shuts the face, and limits the growth by assumption. A lack of deposition by the precursor alone, or a window's upper end, is therefore no sign that it's stable. In the other limit, if its carbon can also become graphite with no barrier, which may be too easy, the precursor alone still stops up to 650 °C in rev-vdW-DF2. Other residues, or fragments that don't reach bare C, can still shut the face, so that is no sign of stability either. Near or below the simulated amounts of O*, DFT's layers rebuild the face or react, so their saturation is unsure, and a real face may go on reacting."}, {"member": "NiCp2", "note": "None up to 923 K in RPBE. Perhaps lower in rev-vdW-DF2, r²SCAN+rVV10 and optB88-vdW. Any metal from the precursor by itself grows at this compound face's rates, though it would soon cover the face, so such growth may be false. The precursor's carbon has no sink in the model's main runs, so any that stays shuts the face, and limits the growth by assumption. A lack of deposition by the precursor alone, or a window's upper end, is therefore no sign that it's stable. In the other limit, if its carbon can also become graphite with no barrier, which may be too easy, the precursor alone first goes on depositing at 375 °C in rev-vdW-DF2. Only bare C atoms and chains become graphite, so any other fragments can jam the face, and delay that by over 100 K."}]}, {"quantity": "the lowest temperature at which the precursor by itself goes on depositing if its carbon can also become graphite with no barrier, in K", "methods_and_checks": ["Our own mean-field simulations of thermal ALD on one face of the film, every 25 °C from 50 to 650 °C, with rate constants from plane-wave DFT: rev-vdW-DF2's structures and vibrations, and each functional's single points. Doses are 10 Pa of the precursor for 2 s and 100 Pa of each co-reactant for 10 s. optB88-vdW is close kin to rev-vdW-DF2, and RPBE has no dispersion, which can give a molecule a false barrier to landing. The model has only the film's own surface and buries free carbon only where a quantity says so, so it can miss the decomposition that ends a real window. It assumes that by-products never return, so that an uphill cycle can run, that a dose of Si or B limits itself, and that just one layer of a compound film can react in a cycle, and mixes freely. It also assumes that H and a co-reactant's own species don't crowd the precursor's, though in DFT's layers they do. Many windows rest on that, so a note gives rev-vdW-DF2's value with shared crowding where it differs. Each cycle has its own list of steps, whose choice can change a carbon-bearing precursor's growth hundreds of times, and decide whether there is any. A full layer can jam, since a step's products need their whole size in it, which can give a false lack of growth. Growth can be very sensitive to those sizes: making one residue 7% smaller cut one cycle's a hundredfold, and giving fragments that differ only in H their own sizes, in place of one, moved some onsets by over 200 K, in several functionals alike. Growth counts as the film's where it's near its composition, the precursor doesn't go on depositing with its residues, and no one foreign solid stays favoured, with over one atom a nm² of its foreign elements on the face, through all the doses (in unlimited growth, the precursor's) of the last cycle, or of most of the last ones where they swing. One usually is after some dose, so a real film may be impure. Growth doesn't count as self-limited where a longer dose of the precursor, or of a co-reactant with Al or Zn, was found to raise the deposit steeply, to several layers. All four functionals put every checked deposition from a halide, a carbonyl or RuO4 too far uphill, by about half of its enthalpy's mean size, so a lack of growth, or etching, may be false even where they agree. This model missed our pass mark against published processes (70% of each outcome right, and temperatures within 50 K, better than guessing their median and 75% in order). So did an earlier version, whose cases guided its changes. It ran at its own doses, on flat faces, and is fitted to no case, but wasn't built blind to any. Growth counted, self-limited or not, at any temperature that the paper tried, unless one foreign solid stayed favoured. The figures are rev-vdW-DF2's. Its new cases are too few for a pass. Of 6 processes that grew the metal, it grew it in 3, but all of those are just old cases with one more dose. In 6 that grew an oxide or a nitride, it grew no metal, but nothing else either. For 7 precursors, its temperatures of decomposition were a mean 219 K from the published ones (42% of the absolute temperature; +162 K with its sign), or 120 K (23%; +40 K) if their carbon can become graphite, against 85 K for guessing their median. Many of the published ones are only upper bounds, and one is disputed. On the old cases, which are no test of the changes, it grew the metal in 19 of the 24 that did (RPBE in 4, and rev-vdW-DF2 in 2 if every adsorbate crowds every other), and wrongly in 3 of the 11 that didn't. It was off by 78 K (16%; +58 K) in 18 lowest reported temperatures of growth, against 47 K for guessing, and by 267 K (50%; +255 K) in 8 of decomposition, or 126 K (24%; +37 K) with graphite, against 86 K. Temperatures outside 50 to 650 °C count as those ends, and without graphite 9 of the 15 precursors didn't decompose below 650 °C. Most of the processes that grew the metal burn the ligands of Ru, Rh or Ir, and none confirms the model's growth from a chloride, or of a silicide or an aluminide. The model also missed our pass mark on published processes for Co, Cu, Ni, Pt, W and four nitrides, with no silicide or aluminide among them. They were listed beforehand, but the model was then changed after runs on closely related cycles, and a few weren't calculated. In rev-vdW-DF2 it grew the metal in 13 of 15 that did (7 if every adsorbate crowds every other, and 4 in RPBE), though two of those were only a Cu precursor's own decomposition. The count stayed at 13 until more of nitrogen's steps were added, which made it 14, but that came after these results had been seen, so the gain is no test. It grew the metal in just 2 of 12 more that had been set aside as poorer tests. It grew a conducting nitride in 2 of 10 that did, and only from 450 °C. Of 28 that gave an oxide, another nitride or nothing, it wrongly grew the conductor in 11 (4 with that crowding), and nothing in 14. With O₂ or O₃ as the only co-reactant, all 12 processes of Co, Cu, Ni and W really gave oxides, but it gave the metal in 7. It was off by a mean 122 K (23% of the absolute temperature; +89 K with its sign) in 11 lowest reported temperatures of growth, most of all on the nitrides, against 79 K for guessing their median. In 11 temperatures of decomposition, many only bounds and none on Cu or Ni, it was off by 264 K (51%; +264 K), or 135 K (26%; +84 K) with graphite, against 66 K. Those figures count as 650 °C the 2 that didn't grow below that, and the 7 that didn't decompose (1 with graphite)."], "members": [{"member": "Ni(CH2CHCH2)2", "note": "Any metal from the precursor by itself grows at this compound face's rates, though it would soon cover the face, so such growth may be false. As the precursor lands, a ligand already lets go of much of its hold on the metal, so its binding includes that, and its first barriers aren't those of the whole molecule. Whether a search finds such a form is partly chance, and can make similar precursors' binding differ by over 2 eV. The precursor's carbon has no sink in the model's main runs, so any that stays shuts the face, and limits the growth by assumption. A lack of deposition by the precursor alone, or a window's upper end, is therefore no sign that it's stable. In the other limit, if its carbon can also become graphite with no barrier, which may be too easy, the precursor alone first goes on depositing at 150 °C in rev-vdW-DF2. Only bare C atoms and chains become graphite, so any other fragments can jam the face, and delay that by over 100 K. Near or below the simulated amounts of Ni*, DFT's layers rebuild the face or react, so their saturation is unsure, and a real face may go on reacting.", "rev-vdW-DF2": 423.0, "r²SCAN+rVV10": 448.0, "optB88-vdW": 423.0, "RPBE": 498.0}, {"member": "Ni(CH2CHCH2)Cp", "note": "Any metal from the precursor by itself grows at this compound face's rates, though it would soon cover the face, so such growth may be false. As the precursor lands, a ligand already lets go of much of its hold on the metal, so its binding includes that, and its first barriers aren't those of the whole molecule. Whether a search finds such a form is partly chance, and can make similar precursors' binding differ by over 2 eV. The precursor's carbon has no sink in the model's main runs, so any that stays shuts the face, and limits the growth by assumption. A lack of deposition by the precursor alone, or a window's upper end, is therefore no sign that it's stable. In the other limit, if its carbon can also become graphite with no barrier, which may be too easy, the precursor alone first goes on depositing at 175 °C in rev-vdW-DF2. Only bare C atoms and chains become graphite, so any other fragments can jam the face, and delay that by over 100 K. Near or below the simulated amounts of Ni*, DFT's layers rebuild the face or react, so their saturation is unsure, and a real face may go on reacting.", "rev-vdW-DF2": 448.0, "RPBE": 498.0}, {"member": "Ni(CO)4", "note": "Perhaps lower in rev-vdW-DF2 and optB88-vdW. Any metal from the precursor by itself grows at this compound face's rates, though it would soon cover the face, so such growth may be false. The precursor's carbon has no sink in the model's main runs, so any that stays shuts the face, and limits the growth by assumption. A lack of deposition by the precursor alone, or a window's upper end, is therefore no sign that it's stable. In the other limit, if its carbon can also become graphite with no barrier, which may be too easy, the precursor alone first goes on depositing at 50 °C in rev-vdW-DF2. Only bare C atoms and chains become graphite, so any other fragments can jam the face, and delay that by over 100 K. Near or below the simulated amounts of Ni* and O*, DFT's layers rebuild the face or react, so their saturation is unsure, and a real face may go on reacting.", "r²SCAN+rVV10": 348.0, "RPBE": 598.0}, {"member": "Ni(EtCp)2", "note": "No temperature can be given in RPBE. With shared crowding, 448 K. Any metal from the precursor by itself grows at this compound face's rates, though it would soon cover the face, so such growth may be false. The precursor's carbon has no sink in the model's main runs, so any that stays shuts the face, and limits the growth by assumption. A lack of deposition by the precursor alone, or a window's upper end, is therefore no sign that it's stable. In the other limit, if its carbon can also become graphite with no barrier, which may be too easy, the precursor alone first goes on depositing at 400 °C in rev-vdW-DF2. Only bare C atoms and chains become graphite, so any other fragments can jam the face, and delay that by over 100 K.", "rev-vdW-DF2": 673.0, "r²SCAN+rVV10": 723.0}, {"member": "Ni(Me-amd)2", "note": "Any metal from the precursor by itself grows at this compound face's rates, though it would soon cover the face, so such growth may be false. As the precursor lands, a ligand already lets go of much of its hold on the metal, so its binding includes that, and its first barriers aren't those of the whole molecule. Whether a search finds such a form is partly chance, and can make similar precursors' binding differ by over 2 eV. The precursor's carbon has no sink in the model's main runs, so any that stays shuts the face, and limits the growth by assumption. A lack of deposition by the precursor alone, or a window's upper end, is therefore no sign that it's stable. In the other limit, if its carbon can also become graphite with no barrier, which may be too easy, the precursor alone first goes on depositing at 175 °C in rev-vdW-DF2. Only bare C atoms and chains become graphite, so any other fragments can jam the face, and delay that by over 100 K. Near or below the simulated amounts of Ni*, DFT's layers rebuild the face or react, so their saturation is unsure, and a real face may go on reacting.", "rev-vdW-DF2": 448.0, "optB88-vdW": 448.0, "RPBE": 423.0}, {"member": "Ni(acac)2", "note": "No temperature can be given in rev-vdW-DF2, r²SCAN+rVV10, optB88-vdW and RPBE. As the precursor lands, a ligand already lets go of much of its hold on the metal, so its binding includes that, and its first barriers aren't those of the whole molecule. Whether a search finds such a form is partly chance, and can make similar precursors' binding differ by over 2 eV. The precursor's carbon has no sink in the model's main runs, so any that stays shuts the face, and limits the growth by assumption. A lack of deposition by the precursor alone, or a window's upper end, is therefore no sign that it's stable. In the other limit, if its carbon can also become graphite with no barrier, which may be too easy, the precursor alone still stops up to 650 °C in rev-vdW-DF2. Other residues, or fragments that don't reach bare C, can still shut the face, so that is no sign of stability either. Near or below the simulated amounts of O*, DFT's layers rebuild the face or react, so their saturation is unsure, and a real face may go on reacting."}, {"member": "Ni(dmap)2", "note": "Any metal from the precursor by itself grows at this compound face's rates, though it would soon cover the face, so such growth may be false. As the precursor lands, a ligand already lets go of much of its hold on the metal, so its binding includes that, and its first barriers aren't those of the whole molecule. Whether a search finds such a form is partly chance, and can make similar precursors' binding differ by over 2 eV. The precursor's carbon has no sink in the model's main runs, so any that stays shuts the face, and limits the growth by assumption. A lack of deposition by the precursor alone, or a window's upper end, is therefore no sign that it's stable. In the other limit, if its carbon can also become graphite with no barrier, which may be too easy, the precursor alone first goes on depositing at 200 °C in rev-vdW-DF2. Only bare C atoms and chains become graphite, so any other fragments can jam the face, and delay that by over 100 K. Near or below the simulated amounts of Ni* and O*, DFT's layers rebuild the face or react, so their saturation is unsure, and a real face may go on reacting.", "r²SCAN+rVV10": 498.0, "RPBE": 498.0}, {"member": "Ni(iPr-amd)2", "note": "No temperature can be given in rev-vdW-DF2, r²SCAN+rVV10, optB88-vdW and RPBE. With shared crowding, 573 K. Any metal from the precursor by itself grows at this compound face's rates, though it would soon cover the face, so such growth may be false. As the precursor lands, a ligand already lets go of much of its hold on the metal, so its binding includes that, and its first barriers aren't those of the whole molecule. Whether a search finds such a form is partly chance, and can make similar precursors' binding differ by over 2 eV. The precursor's carbon has no sink in the model's main runs, so any that stays shuts the face, and limits the growth by assumption. A lack of deposition by the precursor alone, or a window's upper end, is therefore no sign that it's stable. In the other limit, if its carbon can also become graphite with no barrier, which may be too easy, the precursor alone still stops up to 650 °C in rev-vdW-DF2. Other residues, or fragments that don't reach bare C, can still shut the face, so that is no sign of stability either."}, {"member": "Ni(iPr-dad)2", "note": "No temperature can be given in r²SCAN+rVV10 and optB88-vdW. With shared crowding, none. Any metal from the precursor by itself grows at this compound face's rates, though it would soon cover the face, so such growth may be false. The precursor's carbon has no sink in the model's main runs, so any that stays shuts the face, and limits the growth by assumption. A lack of deposition by the precursor alone, or a window's upper end, is therefore no sign that it's stable. In the other limit, if its carbon can also become graphite with no barrier, which may be too easy, the precursor alone first goes on depositing at 625 °C in rev-vdW-DF2. Only bare C atoms and chains become graphite, so any other fragments can jam the face, and delay that by over 100 K.", "rev-vdW-DF2": 898.0}, {"member": "Ni(tmeda)Cl2", "note": "Any metal from the precursor by itself grows at this compound face's rates, though it would soon cover the face, so such growth may be false. The precursor's carbon has no sink in the model's main runs, so any that stays shuts the face, and limits the growth by assumption. A lack of deposition by the precursor alone, or a window's upper end, is therefore no sign that it's stable. Only bare C atoms and chains become graphite, so any other fragments can jam the face, and delay that by over 100 K. Each functional takes free Ni(tmeda)Cl2 at its own lowest spin, with 0 unpaired electrons in rev-vdW-DF2, but 2 in r²SCAN+rVV10 and 2 in RPBE. On the face they all began from rev-vdW-DF2's spin, so one that favours another may bind it too weakly, by up to several tenths of an eV. Near or below the simulated amounts of Ni*, DFT's layers rebuild the face or react, so their saturation is unsure, and a real face may go on reacting."}, {"member": "NiCp(NO)", "note": "No temperature can be given in rev-vdW-DF2, r²SCAN+rVV10, optB88-vdW and RPBE. Any metal from the precursor by itself grows at this compound face's rates, though it would soon cover the face, so such growth may be false. The precursor's carbon has no sink in the model's main runs, so any that stays shuts the face, and limits the growth by assumption. A lack of deposition by the precursor alone, or a window's upper end, is therefore no sign that it's stable. In the other limit, if its carbon can also become graphite with no barrier, which may be too easy, the precursor alone still stops up to 650 °C in rev-vdW-DF2. Other residues, or fragments that don't reach bare C, can still shut the face, so that is no sign of stability either. Near or below the simulated amounts of O*, DFT's layers rebuild the face or react, so their saturation is unsure, and a real face may go on reacting."}, {"member": "NiCp2", "note": "No temperature can be given in RPBE. With shared crowding, 673 K. Any metal from the precursor by itself grows at this compound face's rates, though it would soon cover the face, so such growth may be false. The precursor's carbon has no sink in the model's main runs, so any that stays shuts the face, and limits the growth by assumption. A lack of deposition by the precursor alone, or a window's upper end, is therefore no sign that it's stable. In the other limit, if its carbon can also become graphite with no barrier, which may be too easy, the precursor alone first goes on depositing at 375 °C in rev-vdW-DF2. Only bare C atoms and chains become graphite, so any other fragments can jam the face, and delay that by over 100 K.", "rev-vdW-DF2": 648.0, "r²SCAN+rVV10": 673.0, "optB88-vdW": 673.0}]}, {"quantity": "the width of the film's window of self-limited growth up to 400 °C, in K (25 for each temperature in it)", "methods_and_checks": ["Our own mean-field simulations of thermal ALD on one face of the film, every 25 °C from 50 to 650 °C, with rate constants from plane-wave DFT: rev-vdW-DF2's structures and vibrations, and each functional's single points. Doses are 10 Pa of the precursor for 2 s and 100 Pa of each co-reactant for 10 s. optB88-vdW is close kin to rev-vdW-DF2, and RPBE has no dispersion, which can give a molecule a false barrier to landing. The model has only the film's own surface and buries free carbon only where a quantity says so, so it can miss the decomposition that ends a real window. It assumes that by-products never return, so that an uphill cycle can run, that a dose of Si or B limits itself, and that just one layer of a compound film can react in a cycle, and mixes freely. It also assumes that H and a co-reactant's own species don't crowd the precursor's, though in DFT's layers they do. Many windows rest on that, so a note gives rev-vdW-DF2's value with shared crowding where it differs. Each cycle has its own list of steps, whose choice can change a carbon-bearing precursor's growth hundreds of times, and decide whether there is any. A full layer can jam, since a step's products need their whole size in it, which can give a false lack of growth. Growth can be very sensitive to those sizes: making one residue 7% smaller cut one cycle's a hundredfold, and giving fragments that differ only in H their own sizes, in place of one, moved some onsets by over 200 K, in several functionals alike. Growth counts as the film's where it's near its composition, the precursor doesn't go on depositing with its residues, and no one foreign solid stays favoured, with over one atom a nm² of its foreign elements on the face, through all the doses (in unlimited growth, the precursor's) of the last cycle, or of most of the last ones where they swing. One usually is after some dose, so a real film may be impure. Growth doesn't count as self-limited where a longer dose of the precursor, or of a co-reactant with Al or Zn, was found to raise the deposit steeply, to several layers. All four functionals put every checked deposition from a halide, a carbonyl or RuO4 too far uphill, by about half of its enthalpy's mean size, so a lack of growth, or etching, may be false even where they agree. This model missed our pass mark against published processes (70% of each outcome right, and temperatures within 50 K, better than guessing their median and 75% in order). So did an earlier version, whose cases guided its changes. It ran at its own doses, on flat faces, and is fitted to no case, but wasn't built blind to any. Growth counted, self-limited or not, at any temperature that the paper tried, unless one foreign solid stayed favoured. The figures are rev-vdW-DF2's. Its new cases are too few for a pass. Of 6 processes that grew the metal, it grew it in 3, but all of those are just old cases with one more dose. In 6 that grew an oxide or a nitride, it grew no metal, but nothing else either. For 7 precursors, its temperatures of decomposition were a mean 219 K from the published ones (42% of the absolute temperature; +162 K with its sign), or 120 K (23%; +40 K) if their carbon can become graphite, against 85 K for guessing their median. Many of the published ones are only upper bounds, and one is disputed. On the old cases, which are no test of the changes, it grew the metal in 19 of the 24 that did (RPBE in 4, and rev-vdW-DF2 in 2 if every adsorbate crowds every other), and wrongly in 3 of the 11 that didn't. It was off by 78 K (16%; +58 K) in 18 lowest reported temperatures of growth, against 47 K for guessing, and by 267 K (50%; +255 K) in 8 of decomposition, or 126 K (24%; +37 K) with graphite, against 86 K. Temperatures outside 50 to 650 °C count as those ends, and without graphite 9 of the 15 precursors didn't decompose below 650 °C. Most of the processes that grew the metal burn the ligands of Ru, Rh or Ir, and none confirms the model's growth from a chloride, or of a silicide or an aluminide. The model also missed our pass mark on published processes for Co, Cu, Ni, Pt, W and four nitrides, with no silicide or aluminide among them. They were listed beforehand, but the model was then changed after runs on closely related cycles, and a few weren't calculated. In rev-vdW-DF2 it grew the metal in 13 of 15 that did (7 if every adsorbate crowds every other, and 4 in RPBE), though two of those were only a Cu precursor's own decomposition. The count stayed at 13 until more of nitrogen's steps were added, which made it 14, but that came after these results had been seen, so the gain is no test. It grew the metal in just 2 of 12 more that had been set aside as poorer tests. It grew a conducting nitride in 2 of 10 that did, and only from 450 °C. Of 28 that gave an oxide, another nitride or nothing, it wrongly grew the conductor in 11 (4 with that crowding), and nothing in 14. With O₂ or O₃ as the only co-reactant, all 12 processes of Co, Cu, Ni and W really gave oxides, but it gave the metal in 7. It was off by a mean 122 K (23% of the absolute temperature; +89 K with its sign) in 11 lowest reported temperatures of growth, most of all on the nitrides, against 79 K for guessing their median. In 11 temperatures of decomposition, many only bounds and none on Cu or Ni, it was off by 264 K (51%; +264 K), or 135 K (26%; +84 K) with graphite, against 66 K. Those figures count as 650 °C the 2 that didn't grow below that, and the 7 that didn't decompose (1 with graphite)."], "members": [{"member": "Ni(CH2CHCH2)2", "note": "With shared crowding, 25 K. Any metal from the precursor by itself grows at this compound face's rates, though it would soon cover the face, so such growth may be false. As the precursor lands, a ligand already lets go of much of its hold on the metal, so its binding includes that, and its first barriers aren't those of the whole molecule. Whether a search finds such a form is partly chance, and can make similar precursors' binding differ by over 2 eV. The precursor's carbon has no sink in the model's main runs, so any that stays shuts the face, and limits the growth by assumption. A lack of deposition by the precursor alone, or a window's upper end, is therefore no sign that it's stable. In the other limit, if its carbon can also become graphite with no barrier, which may be too easy, the precursor alone first goes on depositing at 150 °C in rev-vdW-DF2. Only bare C atoms and chains become graphite, so any other fragments can jam the face, and delay that by over 100 K. Growth counts as self-limited at 300 to 325 °C in RPBE, though it's unlimited at a lower temperature. Only thresholds tell the two apart, so it may still rise in step with the dose. Near or below the simulated amounts of Ni*, DFT's layers rebuild the face or react, so their saturation is unsure, and a real face may go on reacting.", "rev-vdW-DF2": 0.0, "r²SCAN+rVV10": 0.0, "optB88-vdW": 25.0, "RPBE": 25.0}, {"member": "Ni(CH2CHCH2)Cp", "note": "With shared crowding, 50 K. Any metal from the precursor by itself grows at this compound face's rates, though it would soon cover the face, so such growth may be false. As the precursor lands, a ligand already lets go of much of its hold on the metal, so its binding includes that, and its first barriers aren't those of the whole molecule. Whether a search finds such a form is partly chance, and can make similar precursors' binding differ by over 2 eV. The precursor's carbon has no sink in the model's main runs, so any that stays shuts the face, and limits the growth by assumption. A lack of deposition by the precursor alone, or a window's upper end, is therefore no sign that it's stable. In the other limit, if its carbon can also become graphite with no barrier, which may be too easy, the precursor alone first goes on depositing at 175 °C in rev-vdW-DF2. Only bare C atoms and chains become graphite, so any other fragments can jam the face, and delay that by over 100 K. Growth counts as self-limited at 550 to 575 °C in r²SCAN+rVV10; 475 °C in RPBE, though it's unlimited at a lower temperature. Only thresholds tell the two apart, so it may still rise in step with the dose. At 225 °C in optB88-vdW the cycles don't settle, but swing, and their mean is given. Such swings need the model's uniform layer, and may not be real. In rev-vdW-DF2 at 350 to 400 °C a dose converts or removes nearly all of the main solid in the one layer within reach, so with a deeper reach it might go on. Near or below the simulated amounts of Ni*, DFT's layers rebuild the face or react, so their saturation is unsure, and a real face may go on reacting.", "rev-vdW-DF2": 0.0, "r²SCAN+rVV10": 0.0, "optB88-vdW": 25.0, "RPBE": 0.0}, {"member": "Ni(CO)4", "note": "Any metal from the precursor by itself grows at this compound face's rates, though it would soon cover the face, so such growth may be false. The precursor's carbon has no sink in the model's main runs, so any that stays shuts the face, and limits the growth by assumption. A lack of deposition by the precursor alone, or a window's upper end, is therefore no sign that it's stable. In the other limit, if its carbon can also become graphite with no barrier, which may be too easy, the precursor alone first goes on depositing at 50 °C in rev-vdW-DF2. Only bare C atoms and chains become graphite, so any other fragments can jam the face, and delay that by over 100 K. In rev-vdW-DF2 at 50 to 175 °C a dose converts or removes nearly all of the main solid in the one layer within reach, so with a deeper reach it might go on. Near or below the simulated amounts of Ni* and O*, DFT's layers rebuild the face or react, so their saturation is unsure, and a real face may go on reacting.", "rev-vdW-DF2": 0.0, "r²SCAN+rVV10": 0.0, "optB88-vdW": 0.0, "RPBE": 0.0}, {"member": "Ni(EtCp)2", "note": "Any metal from the precursor by itself grows at this compound face's rates, though it would soon cover the face, so such growth may be false. The precursor's carbon has no sink in the model's main runs, so any that stays shuts the face, and limits the growth by assumption. A lack of deposition by the precursor alone, or a window's upper end, is therefore no sign that it's stable. In the other limit, if its carbon can also become graphite with no barrier, which may be too easy, the precursor alone first goes on depositing at 400 °C in rev-vdW-DF2. Only bare C atoms and chains become graphite, so any other fragments can jam the face, and delay that by over 100 K. Growth counts as self-limited at 325 to 400 °C in optB88-vdW, though it's unlimited at a lower temperature. Only thresholds tell the two apart, so it may still rise in step with the dose. ", "rev-vdW-DF2": 0.0, "r²SCAN+rVV10": 0.0, "optB88-vdW": 0.0, "RPBE": 0.0}, {"member": "Ni(Me-amd)2", "note": "Any metal from the precursor by itself grows at this compound face's rates, though it would soon cover the face, so such growth may be false. As the precursor lands, a ligand already lets go of much of its hold on the metal, so its binding includes that, and its first barriers aren't those of the whole molecule. Whether a search finds such a form is partly chance, and can make similar precursors' binding differ by over 2 eV. The precursor's carbon has no sink in the model's main runs, so any that stays shuts the face, and limits the growth by assumption. A lack of deposition by the precursor alone, or a window's upper end, is therefore no sign that it's stable. In the other limit, if its carbon can also become graphite with no barrier, which may be too easy, the precursor alone first goes on depositing at 175 °C in rev-vdW-DF2. Only bare C atoms and chains become graphite, so any other fragments can jam the face, and delay that by over 100 K. In rev-vdW-DF2 at 175 to 250 and 350 to 375 °C a dose converts or removes nearly all of the main solid in the one layer within reach, so with a deeper reach it might go on. Near or below the simulated amounts of Ni*, DFT's layers rebuild the face or react, so their saturation is unsure, and a real face may go on reacting.", "rev-vdW-DF2": 0.0, "r²SCAN+rVV10": 0.0, "optB88-vdW": 0.0, "RPBE": 0.0}, {"member": "Ni(PF3)4", "rev-vdW-DF2": 0.0, "r²SCAN+rVV10": 0.0, "optB88-vdW": 0.0, "RPBE": 0.0}, {"member": "Ni(acac)2", "note": "As the precursor lands, a ligand already lets go of much of its hold on the metal, so its binding includes that, and its first barriers aren't those of the whole molecule. Whether a search finds such a form is partly chance, and can make similar precursors' binding differ by over 2 eV. The precursor's carbon has no sink in the model's main runs, so any that stays shuts the face, and limits the growth by assumption. A lack of deposition by the precursor alone, or a window's upper end, is therefore no sign that it's stable. In the other limit, if its carbon can also become graphite with no barrier, which may be too easy, the precursor alone still stops up to 650 °C in rev-vdW-DF2. Other residues, or fragments that don't reach bare C, can still shut the face, so that is no sign of stability either. Near or below the simulated amounts of O*, DFT's layers rebuild the face or react, so their saturation is unsure, and a real face may go on reacting.", "rev-vdW-DF2": 0.0, "r²SCAN+rVV10": 0.0, "optB88-vdW": 0.0, "RPBE": 0.0}, {"member": "Ni(dmap)2", "note": "Any metal from the precursor by itself grows at this compound face's rates, though it would soon cover the face, so such growth may be false. As the precursor lands, a ligand already lets go of much of its hold on the metal, so its binding includes that, and its first barriers aren't those of the whole molecule. Whether a search finds such a form is partly chance, and can make similar precursors' binding differ by over 2 eV. The precursor's carbon has no sink in the model's main runs, so any that stays shuts the face, and limits the growth by assumption. A lack of deposition by the precursor alone, or a window's upper end, is therefore no sign that it's stable. In the other limit, if its carbon can also become graphite with no barrier, which may be too easy, the precursor alone first goes on depositing at 200 °C in rev-vdW-DF2. Only bare C atoms and chains become graphite, so any other fragments can jam the face, and delay that by over 100 K. In rev-vdW-DF2 at 50 to 400 °C a dose converts or removes nearly all of the main solid in the one layer within reach, so with a deeper reach it might go on. Near or below the simulated amounts of Ni* and O*, DFT's layers rebuild the face or react, so their saturation is unsure, and a real face may go on reacting.", "rev-vdW-DF2": 0.0, "r²SCAN+rVV10": 0.0, "optB88-vdW": 0.0, "RPBE": 0.0}, {"member": "Ni(iPr-amd)2", "note": "Any metal from the precursor by itself grows at this compound face's rates, though it would soon cover the face, so such growth may be false. As the precursor lands, a ligand already lets go of much of its hold on the metal, so its binding includes that, and its first barriers aren't those of the whole molecule. Whether a search finds such a form is partly chance, and can make similar precursors' binding differ by over 2 eV. The precursor's carbon has no sink in the model's main runs, so any that stays shuts the face, and limits the growth by assumption. A lack of deposition by the precursor alone, or a window's upper end, is therefore no sign that it's stable. In the other limit, if its carbon can also become graphite with no barrier, which may be too easy, the precursor alone still stops up to 650 °C in rev-vdW-DF2. Other residues, or fragments that don't reach bare C, can still shut the face, so that is no sign of stability either.", "rev-vdW-DF2": 0.0, "r²SCAN+rVV10": 0.0, "optB88-vdW": 0.0, "RPBE": 0.0}, {"member": "Ni(iPr-dad)2", "note": "Any metal from the precursor by itself grows at this compound face's rates, though it would soon cover the face, so such growth may be false. The precursor's carbon has no sink in the model's main runs, so any that stays shuts the face, and limits the growth by assumption. A lack of deposition by the precursor alone, or a window's upper end, is therefore no sign that it's stable. In the other limit, if its carbon can also become graphite with no barrier, which may be too easy, the precursor alone first goes on depositing at 625 °C in rev-vdW-DF2. Only bare C atoms and chains become graphite, so any other fragments can jam the face, and delay that by over 100 K. Only thresholds tell the two apart, so it may still rise in step with the dose.", "rev-vdW-DF2": 0.0, "r²SCAN+rVV10": 0.0, "optB88-vdW": 0.0, "RPBE": 0.0}, {"member": "Ni(tmeda)Cl2", "note": "With shared crowding, 25 K. At 75 °C in optB88-vdW; 225 °C in RPBE the deposit's ratio of Si to Ni is over an eighth off 1, so some or all of it is another silicide or the metal, though it counts as NiSi. Any metal from the precursor by itself grows at this compound face's rates, though it would soon cover the face, so such growth may be false. The precursor's carbon has no sink in the model's main runs, so any that stays shuts the face, and limits the growth by assumption. A lack of deposition by the precursor alone, or a window's upper end, is therefore no sign that it's stable. Only bare C atoms and chains become graphite, so any other fragments can jam the face, and delay that by over 100 K. Each functional takes free Ni(tmeda)Cl2 at its own lowest spin, with 0 unpaired electrons in rev-vdW-DF2, but 2 in r²SCAN+rVV10 and 2 in RPBE. On the face they all began from rev-vdW-DF2's spin, so one that favours another may bind it too weakly, by up to several tenths of an eV. In rev-vdW-DF2 at 50 to 400 °C a dose converts or removes nearly all of the main solid in the one layer within reach, so with a deeper reach it might go on. Near or below the simulated amounts of Ni*, DFT's layers rebuild the face or react, so their saturation is unsure, and a real face may go on reacting.", "rev-vdW-DF2": 0.0, "r²SCAN+rVV10": 25.0, "optB88-vdW": 50.0, "RPBE": 75.0}, {"member": "NiCl2", "note": "At 75 °C in optB88-vdW; 75 and 125 to 150 °C in RPBE the deposit's ratio of Si to Ni is over an eighth off 1, so some or all of it is another silicide or the metal, though it counts as NiSi. For this halide the functionals may err downhill. rev-vdW-DF2's enthalpy of NiCl2(g) → Ni(s) + Cl2(g) at 25 °C is 0.29 eV, 63% under CCSD(T)'s 0.78 (which uses the metal's measured sublimation), and optB88-vdW's is near it. So their growth, above all by the precursor alone, may be false or begin too cold. Any metal from the precursor by itself grows at this compound face's rates, though it would soon cover the face, so such growth may be false. In rev-vdW-DF2 NiCl2's dose is over 10,000 times its vapour pressure at 50 to 275 °C, so it would probably just condense there. The model doesn't let it, so any growth there may be false. In rev-vdW-DF2 at 50 to 400 °C a dose converts or removes nearly all of the main solid in the one layer within reach, so with a deeper reach it might go on. Near or below the simulated amounts of Ni*, DFT's layers rebuild the face or react, so their saturation is unsure, and a real face may go on reacting.", "rev-vdW-DF2": 0.0, "r²SCAN+rVV10": 25.0, "optB88-vdW": 50.0, "RPBE": 100.0}, {"member": "NiCp(NO)", "note": "Any metal from the precursor by itself grows at this compound face's rates, though it would soon cover the face, so such growth may be false. The precursor's carbon has no sink in the model's main runs, so any that stays shuts the face, and limits the growth by assumption. A lack of deposition by the precursor alone, or a window's upper end, is therefore no sign that it's stable. In the other limit, if its carbon can also become graphite with no barrier, which may be too easy, the precursor alone still stops up to 650 °C in rev-vdW-DF2. Other residues, or fragments that don't reach bare C, can still shut the face, so that is no sign of stability either. Near or below the simulated amounts of O*, DFT's layers rebuild the face or react, so their saturation is unsure, and a real face may go on reacting.", "rev-vdW-DF2": 0.0, "r²SCAN+rVV10": 0.0, "optB88-vdW": 0.0, "RPBE": 0.0}, {"member": "NiCp2", "note": "Any metal from the precursor by itself grows at this compound face's rates, though it would soon cover the face, so such growth may be false. The precursor's carbon has no sink in the model's main runs, so any that stays shuts the face, and limits the growth by assumption. A lack of deposition by the precursor alone, or a window's upper end, is therefore no sign that it's stable. In the other limit, if its carbon can also become graphite with no barrier, which may be too easy, the precursor alone first goes on depositing at 375 °C in rev-vdW-DF2. Only bare C atoms and chains become graphite, so any other fragments can jam the face, and delay that by over 100 K. Growth counts as self-limited at 600 to 650 °C in rev-vdW-DF2; 600 to 650 °C in optB88-vdW, but may not be saturated, since at up to 100 K less the deposit rises steeply with a longer dose. ", "rev-vdW-DF2": 0.0, "r²SCAN+rVV10": 0.0, "optB88-vdW": 0.0, "RPBE": 0.0}], "agreement": {"margin": 25.0, "all methods but RPBE": {"on_each_member's_sign": {"agree": 0, "disagree": 0, "too_close_to_tell": 14}, "on_each_pair's_order": {"agree": 0, "disagree": 0, "too_close_to_tell": 91}}, "all methods": {"on_each_member's_sign": {"agree": 0, "disagree": 0, "too_close_to_tell": 14}, "on_each_pair's_order": {"agree": 0, "disagree": 0, "too_close_to_tell": 91}}, "r²SCAN+rVV10 against rev-vdW-DF2": {"on_each_member's_sign": {"agree": 0, "disagree": 0, "too_close_to_tell": 14}, "on_each_pair's_order": {"agree": 0, "disagree": 0, "too_close_to_tell": 91}, "mean_difference": 3.57, "mean_absolute_difference_as_percent_of_the_mean_size": null, "mean_absolute_difference_in_changes_between_members_as_percent_of_their_mean_size": null}, "optB88-vdW against rev-vdW-DF2": {"on_each_member's_sign": {"agree": 0, "disagree": 0, "too_close_to_tell": 14}, "on_each_pair's_order": {"agree": 0, "disagree": 0, "too_close_to_tell": 91}, "mean_difference": 10.7, "mean_absolute_difference_as_percent_of_the_mean_size": null, "mean_absolute_difference_in_changes_between_members_as_percent_of_their_mean_size": null}, "RPBE against rev-vdW-DF2": {"on_each_member's_sign": {"agree": 0, "disagree": 0, "too_close_to_tell": 14}, "on_each_pair's_order": {"agree": 0, "disagree": 0, "too_close_to_tell": 91}, "mean_difference": 14.3, "mean_absolute_difference_as_percent_of_the_mean_size": null, "mean_absolute_difference_in_changes_between_members_as_percent_of_their_mean_size": null}}}]}